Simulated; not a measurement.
{"material": "P-3m1 La₂O₃(0001) on P-3m1 CaZn₂P₂(0001)", "family": "junctions of semiconductors and insulators", "design": {"substrate": "CaZn2P2", "film": "La2O3", "fit": 1}, "method": "One abrupt interface between two stoichiometric slabs in vacuum, at 0 K, with the film strained to the substrate. Indices are on the axes of each space group's standard setting. Each crystal was relaxed beforehand in r²SCAN+rVV10 in VASP. The learned potential PET-MAD ranked its faces and endings, and with D3 chose the arrangement, and but for magnetic metals and some other magnets set the film's thinning and inner displacements and each slab's far face, which DFT holds as they are. r²SCAN+rVV10 in our DFT code (PAW, 480 eV, dipole correction) relaxed up to 6 Å on each side of the interface, and the same atoms of each slab alone, for up to three pairs of endings. The values are those of the pair with the highest work of separation less the cost of its two cuts, which is the potential's less what the bare slabs gain in DFT. Band edges are those of the unstrained bulk crystals in HSE06, plus any spin–orbit shift from r²SCAN in VASP, lined up by the atoms' potentials in each slab's middle, and followed to the interface along any field there.", "check_against_measurements": {"summary": "The valence offsets were compared with published measurements on 103 pairs, whatever face was measured, and the conduction offsets on 40, many of them derived from measured gaps. They were 0.91 and 0.93 eV off (root mean square). Half of the valence offsets were within 0.38 eV, but 19 missed by over 1 eV, and the worst by 3.9 eV. Sorted afterwards, those with a face that is said to be made neutral by a partly filled plane, or with a warning of a field, did no better than predicting no change, and those with a gap of over 6 eV were about 1.2 eV off. The work and the dipole are unchecked. About a fifth of the library was added after this comparison: most of its magnets, ordered alloys and semimetals, every crystal of over 24 atoms, and those with Pr, Nd or a noble gas.", "properties": {"valence offset": {"bar": "missed, with a mean error in a change of 0.92 eV, against a bar of 0.35 and 1.76 for predicting no change", "least_change_taken_as_resolved": "0.95 eV"}, "conduction offset": {"bar": "missed, with a mean error in a change of 0.70 eV, against a bar of 0.35 and 1.42 for predicting no change", "least_change_taken_as_resolved": "0.95 eV"}}}, "warnings": ["Nothing tests how far the two crystals would react in time, or whether this interface could be grown. Other faces, endings or oxygen contents can give very different values."], "substrate": {"formula": "CaZn2P2", "space_group": "P-3m1", "lattice_lengths_A": [4.004, 4.004, 6.79], "face": "(0001)", "cells_in_the_ending": 1, "outer_planes_before_relaxing": "Zn, P at 0.7 Å, Ca at 2.5 Å", "on_the_relaxed_bare_face": "each element's outermost atom lies at a depth of 0.0 Å for Zn, 0.4 Å for P and 2.3 Å for Ca", "hse06_gap_eV": 1.5, "r2scan_rvv10_gap_without_spin_orbit_coupling_eV": 1.08, "spin_orbit_coupling_included": true, "bare_ionisation_energy_eV": 4.83, "bare_electron_affinity_eV": 3.33}, "film": {"formula": "La2O3", "space_group": "P-3m1", "lattice_lengths_A": [3.924, 3.924, 6.077], "face": "(0001)", "cells_in_the_ending": 1, "outer_planes_before_relaxing": "O, La at 0.7 Å, O at 2.1 Å", "on_the_relaxed_bare_face": "each element's outermost atom lies at a depth of 0.0 Å for O and 0.6 Å for La", "note": "The lattice lengths are the unstrained crystal's, and the bare levels the strained film's.", "hse06_gap_eV": 5.27, "r2scan_rvv10_gap_without_spin_orbit_coupling_eV": 4.18, "spin_orbit_coupling_included": true, "bare_ionisation_energy_eV": 6.15, "bare_electron_affinity_eV": 0.87}, "fit": "1 cell of La₂O₃(0001) on 1 of CaZn₂P₂(0001), with [1-210] along [11-20], in 13.9 Å² and 35 atoms; the film is strained by +2.0% and +2.0% in the plane and −2.6% along its normal", "values": {"valence_offset_eV": -3.07, "conduction_offset_eV": 0.71, "work_of_separation_J_per_m2": 1.57, "shortest_distance_across_A": 2.04, "interface_dipole_eV": -1.75, "alignment": "straddling (type I), with the lower conduction edge in CaZn₂P₂ and the higher valence edge in CaZn₂P₂"}, "standard_errors": {}, "definitions": {"valence_offset_eV": "The film's valence edge less the substrate's.", "conduction_offset_eV": "The film's conduction edge less the substrate's.", "work_of_separation_J_per_m2": "The energy to part the interface into two relaxed slabs, with the film still strained.", "shortest_distance_across_A": "The shortest distance between an atom of the substrate and one of the film.", "interface_dipole_eV": "How far joining raises the film's levels against the substrate's, from where a common vacuum level puts them."}, "search": ["the learned potential PET-MAD, with D3's dispersion, relaxed 32 placings, and has a work of separation of 1.74 J/m² for this one", "CaZn₂P₂ ends, before relaxing and in one cell of its face, in Zn, P at 0.7 Å, Ca at 2.5 Å", "La₂O₃ ends, before relaxing and in one cell of its face, in O, La at 0.7 Å, O at 2.1 Å"], "other_endings": [], "bonding": "shortest distance across 2.04 Å (O–Zn, the film's atom first); contacts within 1.17 times their covalent radii and 0.7 Å of both atoms' shortest: O–Zn 7.2 per nm² at 2.04 Å, La–P 7.2 per nm² at 3.15 Å", "structure": {"cell_A": [[4.004, 0.0, 0.0], [-2.002, 3.467, 0.0], [0.0, 0.0, 56.0]], "symbols": "Zn P Ca P Zn Zn P Ca P Zn Zn P Ca P Zn Zn P Ca P Zn O La O La O O La O La O O La O La O", "substrate_atoms": 20, "positions_from_the_learned_potential_A": [[2.0, 1.16, 6.54], [-0.0, 2.31, 6.89], [2.0, 3.47, 8.81], [2.0, 1.16, 10.58], [0.0, 2.31, 11.27], [2.0, 1.16, 13.08], [0.0, 2.31, 13.78], [0.0, 0.0, 15.57], [2.0, 1.16, 17.36], [0.0, 2.31, 18.06], [2.0, 1.16, 19.87], [0.0, 2.31, 20.58], [0.0, 0.0, 22.36], [2.0, 1.16, 24.15], [0.0, 2.31, 24.85], [2.0, 1.16, 26.66], [-0.0, 2.31, 27.35], [2.0, 3.47, 29.15], [1.99, 1.15, 30.93], [-0.01, 2.31, 31.53], [2.0, 1.15, 49.46], [0.0, 2.3, 48.89], [3.99, 0.0, 47.39], [2.0, 1.15, 45.95], [-0.01, 2.31, 45.31], [2.0, 1.15, 43.54], [-0.01, 2.31, 42.92], [2.0, 3.46, 41.47], [2.0, 1.15, 40.03], [-0.01, 2.31, 39.4], [2.0, 1.15, 37.62], [-0.01, 2.31, 37.01], [2.0, 3.46, 35.53], [1.99, 1.15, 34.11], [-0.0, 2.3, 33.55]], "relaxed_positions_A": [[2.0, 1.16, 6.54], [-0.0, 2.31, 6.89], [2.0, 3.47, 8.81], [2.0, 1.16, 10.58], [0.0, 2.31, 11.27], [2.0, 1.16, 13.08], [0.0, 2.31, 13.78], [0.0, 0.0, 15.57], [2.0, 1.16, 17.36], [0.0, 2.31, 18.06], [2.0, 1.16, 19.87], [0.0, 2.31, 20.58], [0.0, 0.0, 22.36], [2.0, 1.16, 24.15], [0.0, 2.31, 24.85], [2.0, 1.16, 26.66], [0.0, 2.31, 27.36], [2.0, 3.47, 29.15], [2.0, 1.15, 30.96], [-0.0, 2.31, 31.56], [2.0, 1.15, 49.47], [0.0, 2.3, 48.89], [4.0, 0.0, 47.39], [2.0, 1.15, 45.95], [-0.0, 2.31, 45.31], [2.0, 1.15, 43.55], [-0.0, 2.31, 42.92], [2.0, 3.46, 41.48], [2.0, 1.15, 40.03], [-0.0, 2.31, 39.4], [2.0, 1.15, 37.62], [-0.0, 2.31, 37.0], [2.0, 3.47, 35.56], [2.0, 1.15, 34.11], [-0.0, 2.31, 33.6]], "largest_force_eV_per_A": 0.019}, "run_times": ["structure search with the learned potential PET-MAD and D3 (35 atoms): 113 s on 16 vCPUs (Intel Xeon).", "r²SCAN+rVV10 potentials and edges of a bulk crystal in our DFT code, 2 runs (5 atoms): 6 s each on 16 vCPUs (AMD EPYC).", "HSE06 band edges of a bulk crystal in our DFT code, 2 runs (5 atoms): 7 to 8 s each on 16 vCPUs (AMD EPYC).", "r²SCAN+rVV10 relaxation of a slab in our DFT code, 3 runs (15 to 35 atoms): 30 to 119 s each on 16 vCPUs (AMD EPYC).", "r²SCAN+rVV10 single point of a slab in our DFT code, 3 runs (15 to 35 atoms): 11 to 20 s each on 16 vCPUs (AMD EPYC, Intel Xeon)."]}